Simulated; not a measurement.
{"formula": "Ag2ZnGeSe4", "space_group": "I-4", "property": "surface energy and band edges", "of": {"face": "(1 1 0)", "termination": "half a plane of AgZn, with Se at 0.17 Å beneath it as cut"}, "method": {"name": "r²SCAN on a slab", "program": "dft"}, "notes": ["The cut leaves half of one plane on each side, and a face that ends in a whole plane can have very different values.", "The cut breaks 8.6 Ag–Se (2.63 to 2.67 Å) and 4.3 Zn–Se (2.45 Å) bonds per nm², for the two new faces together.", "The slab is bare and stoichiometric. A learned potential (PET-OMat) chose its cut and starting positions, from which r²SCAN relaxed it.", "The remaining notes are on the crystal's structure and ground state.", "r²SCAN puts Cu's and Ag's filled d levels too high, so such a compound's gap is typically 0.6 to 1.1 eV too narrow, and can close."], "caution": "Some of these results are doubtful; see the notes after them.", "structure": {"cell": {"a": 6.005, "c": 11.012}, "sites": [["Ag", "2a", 0, 0, 0], ["Ag", "2c", 0, 0.5, 0.25], ["Zn", "2b", 0, 0, 0.5], ["Ge", "2d", 0, 0.5, 0.75], ["Se", "8g", 0.2171, 0.2576, 0.6261]], "relaxed_in": "r²SCAN", "starting_structure": "a guess, made by putting other elements into another crystal's structure, and relaxing or resizing it with learned potentials", "slab": {"atoms": 48, "thickness_A": 12.7, "surface_cell": {"a": 8.49, "b": 11.01, "gamma": 90.0}}}, "values": {"surface_energy_J_per_m2": null, "ionisation_energy_eV": null, "electron_affinity_eV": null}, "ground_state": {"method": "r²SCAN", "program": "dft", "energy_above_hull_meV_per_atom": 0, "magnetic_order": "none"}, "notes_on_the_results": {"notes": ["More than 3.5 Å below the face, neighbouring atoms move 0.5 Å against each other as the slab relaxes, so it may no longer be a piece of this crystal. So its figures are unreliable, and none is given as a value."], "on_the_method": {"known_error": "None applies, since it gives no value."}}, "run_times": {"this_property": ["The learned potential PET-OMat, first guess at the structure, which DFT may not use (8 atoms): 11 s on 4 vCPUs (Intel Xeon).", "The learned potential PET-OMat, screening and relaxations of candidate slabs, 5 runs (at most 128 atoms): from 45 s (1 face) to 4.0 min (14 faces) on 16 vCPUs (Intel Xeon), summing to 7.4 min.", "r²SCAN single point, 28 runs: from 26 s (16 atoms, 99 k-points) to 8.6 min (96 atoms, 25 k-points, cell with vacuum) on 16 vCPUs (AMD EPYC), summing to 58 min.", "r²SCAN single point, 6 runs: from 26 s (8 atoms, 200 k-points) to 36 s (8 atoms, 175 k-points) on 4 vCPUs (AMD EPYC), summing to 3.2 min.", "r²SCAN relaxation in a fixed cell, 3 runs (cell with vacuum): from 77 s (32 atoms, 12 k-points, 7 steps) to 3.1 min (48 atoms, 12 k-points, 10 steps) on 16 vCPUs (AMD EPYC), summing to 5.9 min.", "r²SCAN single point with band energies (48 atoms, 20 k-points, bands at 20 k-points, cell with vacuum): 2.5 min on 16 vCPUs (AMD EPYC).", "r²SCAN single point with band energies, 2 runs (8 atoms, bands at 1 k-point): 9 s (75 k-points) and 10 s (5×5×5 k-mesh) on 4 vCPUs (AMD EPYC).", "HSE06 single point with band energies (8 atoms, 75 k-points, bands at 2 k-points): 37 s on 16 vCPUs (AMD EPYC).", "Together these used 20 vCPU-hours.", "These runs were for 9 cuts of its faces together."]}}